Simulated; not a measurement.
{"material": "Pnma YF₃(010) on R3m GeTe(11-20)", "family": "junctions of semiconductors and insulators", "design": {"substrate": "GeTe", "film": "YF3", "fit": 1}, "method": "One abrupt interface between two stoichiometric slabs in vacuum, at 0 K, with the film strained to the substrate. Indices are on the axes of each space group's standard setting. Each crystal was relaxed beforehand in r²SCAN+rVV10 in VASP. The learned potential PET-MAD ranked its faces and endings, and with D3 chose the arrangement, and but for magnetic metals and some other magnets set the film's thinning and inner displacements and each slab's far face, which DFT holds as they are. r²SCAN+rVV10 in our DFT code (PAW, 480 eV, dipole correction) relaxed up to 6 Å on each side of the interface, and the same atoms of each slab alone, for up to three pairs of endings. The values are those of the pair with the highest work of separation less the cost of its two cuts, which is the potential's less what the bare slabs gain in DFT. Band edges are those of the unstrained bulk crystals in HSE06, plus any spin–orbit shift, lined up by the atoms' potentials in each slab's middle, and followed to the interface along any field there. The spin–orbit shifts of GeTe are HSE06's own, on that build. They're how far the whole zone's edges move, against the mean potential, when the coupling is turned on. The spin–orbit shifts of YF₃ are from r²SCAN in VASP.", "check_against_measurements": {"summary": "The valence offsets were compared with published measurements on 103 pairs, whatever face was measured, and the conduction offsets on 40, many of them derived from measured gaps. They were 0.91 and 0.93 eV off (root mean square). Half of the valence offsets were within 0.38 eV, but 19 missed by over 1 eV, and the worst by 3.9 eV. Sorted afterwards, those with a face that is said to be made neutral by a partly filled plane, or with a warning of a field, did no better than predicting no change, and those with a gap of over 6 eV were about 1.2 eV off. The work and the dipole are unchecked. About a fifth of the library was added after this comparison: most of its magnets, ordered alloys and semimetals, every crystal of over 24 atoms, and those with Pr, Nd or a noble gas.", "properties": {"valence offset": {"bar": "missed, with a mean error in a change of 0.92 eV, against a bar of 0.35 and 1.76 for predicting no change", "least_change_taken_as_resolved": "0.95 eV"}, "conduction offset": {"bar": "missed, with a mean error in a change of 0.70 eV, against a bar of 0.35 and 1.42 for predicting no change", "least_change_taken_as_resolved": "0.95 eV"}}}, "known_limit": "Our DFT code often warns that a k-mesh, which is shifted off Γ, lacks the crystal's symmetry. For 107 bulk crystals with that warning, the HSE06 gaps were within 0.1 eV of VASP's. Its effect on the slabs is untested.", "warnings": ["Nothing tests how far the two crystals would react in time, or whether this interface could be grown. Other faces, endings or oxygen contents can give very different values."], "caution": "Some of these results are doubtful; see the notes after them.", "substrate": {"formula": "GeTe", "space_group": "R3m", "lattice_lengths_A": [4.177, 4.177, 10.751], "face": "(11-20)", "cells_in_the_ending": 1, "outer_planes_before_relaxing": "GeTe, GeTe at 2.1 Å", "on_the_relaxed_bare_face": "each element's outermost atom lies at a depth of 0.0 Å for Te and 0.2 Å for Ge", "hse06_gap_eV": 0.6, "r2scan_rvv10_gap_without_spin_orbit_coupling_eV": 0.55, "spin_orbit_coupling_included": true, "bare_ionisation_energy_eV": 4.65, "bare_electron_affinity_eV": 4.05}, "film": {"formula": "YF3", "space_group": "Pnma", "lattice_lengths_A": [6.37, 6.835, 4.34], "face": "(010)", "cells_in_the_ending": 1, "outer_planes_before_relaxing": "F₂, Y₂F₂ at 1.3 Å, F₂ at 2.6 Å", "on_the_relaxed_bare_face": "each element's outermost atom lies at a depth of 0.0 Å for F and 1.3 Å for Y", "note": "The lattice lengths are the unstrained crystal's, and the bare levels the strained film's.", "hse06_gap_eV": 10.31, "r2scan_rvv10_gap_without_spin_orbit_coupling_eV": 8.72, "spin_orbit_coupling_included": true, "bare_ionisation_energy_eV": 10.93, "bare_electron_affinity_eV": 0.62}, "fit": "3 cells of YF₃(010) on 3 of GeTe(11-20), with [101] along [1-102], in 77.8 Å² and 210 atoms; the film is strained by −1.9% and −4.4% in the plane and +2.4% along its normal", "values": {"valence_offset_eV": -6.23, "conduction_offset_eV": 3.48, "work_of_separation_J_per_m2": 0.23, "shortest_distance_across_A": 2.95, "interface_dipole_eV": 0.05, "alignment": "straddling (type I), with the lower conduction edge in GeTe and the higher valence edge in GeTe"}, "standard_errors": {}, "definitions": {"valence_offset_eV": "The film's valence edge less the substrate's.", "conduction_offset_eV": "The film's conduction edge less the substrate's.", "work_of_separation_J_per_m2": "The energy to part the interface into two relaxed slabs, with the film still strained.", "shortest_distance_across_A": "The shortest distance between an atom of the substrate and one of the film.", "interface_dipole_eV": "How far joining raises the film's levels against the substrate's, from where a common vacuum level puts them."}, "search": ["the learned potential PET-MAD, with D3's dispersion, relaxed 32 placings, and has a work of separation of 0.28 J/m² for this one", "GeTe ends, before relaxing and in one cell of its face, in GeTe, GeTe at 2.1 Å", "YF₃ ends, before relaxing and in one cell of its face, in F₂, Y₂F₂ at 1.3 Å, F₂ at 2.6 Å"], "other_endings": [], "bonding": "shortest distance across 2.95 Å (F–Ge, the film's atom first); contacts within 1.17 times their covalent radii and 0.7 Å of both atoms' shortest: none", "structure": {"cell_A": [[4.6, 6.002, 0.0], [-8.358, 6.002, 0.0], [0.0, 0.0, 57.6]], "symbols": "Ge Te Ge Te Ge Te Ge Te Ge Te Ge Te Ge Te Ge Te Ge Te Ge Te Ge Te Ge Te Ge Te Ge Te Ge Te Ge Te Ge Te Ge Te Ge Te Ge Te Ge Te Ge Te Ge Te Ge Te Ge Te Ge Te Ge Te Ge Te Ge Te Ge Te Ge Te Ge Te Ge Te F F Y Y F F F F F F Y Y F F F F F F Y Y F F F F F F Y Y F F F F F F Y Y F F F F F F Y Y F F F F F F Y Y F F F F F F Y Y F F F F F F Y Y F F F F F F Y Y F F F F F F Y Y F F F F F F Y Y F F F F F F Y Y F F F F F F Y Y F F F F F F Y Y F F F F F F Y Y F F F F F F Y Y F F F F F F Y Y F F F F", "substrate_atoms": 66, "positions_from_the_learned_potential_A": [[-4.34, 6.07, 7.2], [0.07, 8.76, 6.93], [-1.96, 8.94, 8.81], [-6.56, 5.78, 9.01], [-4.13, 6.08, 11.28], [0.1, 8.8, 11.2], [-1.76, 8.99, 13.26], [-6.51, 5.79, 13.26], [-4.06, 5.99, 15.35], [0.11, 8.8, 15.35], [-1.76, 8.99, 17.44], [-6.51, 5.79, 17.44], [-4.06, 5.99, 19.53], [0.11, 8.8, 19.53], [-1.76, 8.99, 21.62], [-6.51, 5.79, 21.62], [-4.11, 6.08, 23.63], [0.09, 8.8, 23.68], [-1.95, 8.93, 26.05], [-6.57, 5.77, 25.89], [-4.33, 6.07, 27.74], [0.09, 8.75, 27.91], [4.3, 6.07, 7.2], [-4.25, 8.76, 6.93], [2.08, 2.94, 8.81], [2.08, 5.78, 9.01], [-0.09, 0.08, 11.28], [-4.22, 8.8, 11.2], [2.28, 2.99, 13.26], [2.13, 5.79, 13.26], [4.58, 5.99, 15.35], [-4.21, 8.8, 15.35], [2.28, 2.99, 17.44], [2.13, 5.79, 17.44], [4.58, 5.99, 19.53], [-4.21, 8.8, 19.53], [2.28, 2.99, 21.62], [2.13, 5.79, 21.62], [-0.08, 0.07, 23.63], [-4.2, 8.8, 23.66], [2.07, 2.93, 26.03], [2.11, 5.77, 25.9], [4.33, 6.09, 27.72], [-4.27, 8.74, 27.92], [-0.02, 6.07, 7.2], [-0.21, 2.76, 6.93], [-2.24, 2.94, 8.81], [-2.24, 5.78, 9.01], [0.19, 6.08, 11.28], [-0.18, 2.79, 11.2], [-2.04, 2.99, 13.26], [-2.19, 5.79, 13.26], [0.26, 5.99, 15.35], [-0.17, 2.79, 15.35], [-2.04, 2.99, 17.44], [-2.19, 5.79, 17.44], [0.26, 5.99, 19.53], [-0.17, 2.79, 19.53], [-2.04, 2.99, 21.62], [-2.19, 5.79, 21.62], [0.21, 6.08, 23.63], [-0.18, 2.8, 23.67], [-2.25, 2.93, 26.0], [-2.25, 5.77, 25.89], [-0.0, 6.08, 27.73], [-0.21, 2.79, 27.84], [-1.56, 7.97, 50.64], [-4.86, 7.98, 50.67], [-0.75, 9.62, 49.35], [-3.22, 7.23, 49.36], [-1.78, 5.57, 49.42], [-5.06, 5.84, 49.36], [-4.8, 8.05, 48.02], [-1.56, 7.99, 48.02], [0.05, 6.29, 47.15], [-3.2, 6.38, 47.15], [-3.99, 4.68, 45.84], [-1.55, 7.19, 45.84], [-3.01, 8.83, 45.83], [0.33, 8.46, 45.84], [-3.23, 6.39, 44.54], [0.05, 6.28, 44.54], [-1.54, 7.97, 43.63], [-4.82, 8.08, 43.63], [-0.78, 9.69, 42.33], [-3.22, 7.18, 42.33], [-1.76, 5.54, 42.34], [-5.1, 5.91, 42.33], [-4.82, 8.08, 41.04], [-1.54, 7.97, 41.04], [0.05, 6.28, 40.14], [-3.23, 6.39, 40.13], [-3.98, 4.68, 38.84], [-1.55, 7.19, 38.84], [-3.01, 8.83, 38.84], [0.33, 8.46, 38.84], [-3.23, 6.39, 37.54], [0.05, 6.28, 37.54], [-1.54, 7.97, 36.64], [-4.82, 8.08, 36.64], [-0.79, 9.68, 35.35], [-3.23, 7.17, 35.35], [-1.77, 5.54, 35.33], [-5.1, 5.91, 35.32], [-4.81, 8.07, 34.02], [-1.58, 7.98, 34.0], [0.02, 6.31, 33.13], [-3.2, 6.37, 33.11], [-4.02, 4.73, 31.82], [-1.55, 7.13, 31.81], [-3.0, 8.8, 31.68], [0.27, 8.51, 31.78], [-3.16, 6.34, 30.45], [0.1, 6.36, 30.48], [-7.41, 5.97, 50.64], [2.24, 5.98, 50.67], [-6.6, 7.62, 49.35], [3.88, 5.23, 49.36], [-3.03, 9.58, 49.42], [2.05, 3.84, 49.36], [2.3, 6.05, 48.02], [-7.42, 5.99, 48.02], [-5.81, 4.29, 47.15], [-4.46, 10.38, 47.15], [-5.24, 8.68, 45.84], [-2.8, 11.19, 45.84], [-0.5, 0.82, 45.83], [-5.52, 6.46, 45.84], [-4.48, 10.4, 44.54], [-5.8, 4.28, 44.54], [-7.4, 5.97, 43.63], [2.29, 6.08, 43.63], [-6.64, 7.69, 42.33], [3.88, 5.18, 42.33], [-3.01, 9.54, 42.34], [2.01, 3.91, 42.33], [2.29, 6.08, 41.04], [-7.39, 5.97, 41.04], [-5.8, 4.28, 40.14], [-4.48, 10.4, 40.13], [-5.24, 8.68, 38.84], [-2.8, 11.19, 38.84], [-0.5, 0.83, 38.84], [-5.52, 6.46, 38.84], [-4.48, 10.4, 37.54], [-5.8, 4.28, 37.54], [-7.4, 5.97, 36.64], [2.29, 6.08, 36.64], [-6.64, 7.68, 35.35], [3.88, 5.17, 35.36], [-3.02, 9.54, 35.34], [2.0, 3.91, 35.33], [2.28, 6.06, 34.02], [-7.4, 5.98, 34.03], [-5.81, 4.29, 33.13], [-4.45, 10.37, 33.16], [-5.27, 8.76, 31.83], [-2.79, 11.17, 31.86], [-0.48, 0.82, 31.81], [-5.51, 6.53, 31.82], [-4.51, 10.53, 30.6], [-5.79, 4.46, 30.49], [-0.31, 3.97, 50.64], [-3.61, 3.97, 50.67], [0.51, 5.62, 49.35], [-1.97, 3.23, 49.36], [-0.53, 1.57, 49.42], [0.79, 7.84, 49.36], [-3.55, 4.05, 48.02], [-0.31, 3.99, 48.02], [1.3, 2.29, 47.15], [-1.95, 2.38, 47.15], [1.86, 6.68, 45.84], [-0.29, 3.19, 45.84], [-1.75, 4.82, 45.83], [1.58, 4.46, 45.84], [-1.97, 2.39, 44.54], [1.3, 2.28, 44.54], [-0.29, 3.97, 43.63], [-3.56, 4.08, 43.63], [0.47, 5.69, 42.33], [-1.97, 3.17, 42.33], [-0.51, 1.54, 42.34], [0.76, 7.91, 42.33], [-3.56, 4.08, 41.04], [-0.29, 3.97, 41.04], [1.3, 2.28, 40.14], [-1.97, 2.39, 40.13], [1.87, 6.68, 38.84], [-0.29, 3.19, 38.84], [-1.75, 4.83, 38.84], [1.58, 4.45, 38.84], [-1.97, 2.39, 37.54], [1.3, 2.28, 37.54], [-0.29, 3.97, 36.64], [-3.56, 4.08, 36.64], [0.46, 5.68, 35.35], [-1.98, 3.17, 35.35], [-0.51, 1.53, 35.32], [0.74, 7.91, 35.32], [-3.57, 4.08, 34.01], [-0.31, 3.97, 34.01], [1.3, 2.31, 33.15], [-1.98, 2.37, 33.15], [1.83, 6.72, 31.86], [-0.3, 3.12, 31.83], [-1.74, 4.78, 31.73], [1.52, 4.5, 31.81], [-1.99, 2.34, 30.55], [1.35, 2.33, 30.53]], "relaxed_positions_A": [[-4.34, 6.07, 7.2], [0.07, 8.76, 6.93], [-1.96, 8.94, 8.81], [-6.56, 5.78, 9.01], [-4.13, 6.08, 11.28], [0.1, 8.8, 11.2], [-1.76, 8.99, 13.26], [-6.51, 5.79, 13.26], [-4.06, 5.99, 15.35], [0.11, 8.8, 15.35], [-1.76, 8.99, 17.44], [-6.51, 5.79, 17.44], [-4.06, 5.99, 19.53], [0.11, 8.8, 19.53], [-1.76, 8.99, 21.62], [-6.51, 5.79, 21.62], [-4.14, 6.09, 23.58], [0.07, 8.79, 23.71], [-1.98, 8.93, 26.01], [-6.6, 5.78, 25.84], [-4.38, 6.07, 27.66], [0.05, 8.74, 27.88], [4.3, 6.07, 7.2], [-4.25, 8.76, 6.93], [2.08, 2.94, 8.81], [2.08, 5.78, 9.01], [-0.09, 0.08, 11.28], [-4.22, 8.8, 11.2], [2.28, 2.99, 13.26], [2.13, 5.79, 13.26], [4.58, 5.99, 15.35], [-4.21, 8.8, 15.35], [2.28, 2.99, 17.44], [2.13, 5.79, 17.44], [4.58, 5.99, 19.53], [-4.21, 8.8, 19.53], [2.28, 2.99, 21.62], [2.13, 5.79, 21.62], [-0.11, 0.08, 23.58], [-4.23, 8.79, 23.69], [2.06, 2.93, 25.99], [2.1, 5.78, 25.84], [4.29, 6.13, 27.67], [-4.31, 8.72, 27.9], [-0.02, 6.07, 7.2], [-0.21, 2.76, 6.93], [-2.24, 2.94, 8.81], [-2.24, 5.78, 9.01], [0.19, 6.08, 11.28], [-0.18, 2.79, 11.2], [-2.04, 2.99, 13.26], [-2.19, 5.79, 13.26], [0.26, 5.99, 15.35], [-0.17, 2.79, 15.35], [-2.04, 2.99, 17.44], [-2.19, 5.79, 17.44], [0.26, 5.99, 19.53], [-0.17, 2.79, 19.53], [-2.04, 2.99, 21.62], [-2.19, 5.79, 21.62], [0.19, 6.08, 23.59], [-0.2, 2.79, 23.69], [-2.27, 2.95, 25.95], [-2.28, 5.79, 25.82], [-0.04, 6.09, 27.62], [-0.24, 2.8, 27.8], [-1.56, 7.98, 50.64], [-4.86, 7.98, 50.67], [-0.75, 9.63, 49.35], [-3.22, 7.24, 49.36], [-1.78, 5.58, 49.42], [-5.06, 5.85, 49.36], [-4.8, 8.05, 48.02], [-1.56, 8.0, 48.02], [0.05, 6.3, 47.15], [-3.2, 6.39, 47.15], [-3.99, 4.69, 45.84], [-1.55, 7.19, 45.84], [-3.01, 8.83, 45.83], [0.33, 8.46, 45.84], [-3.23, 6.4, 44.54], [0.05, 6.29, 44.54], [-1.54, 7.98, 43.63], [-4.81, 8.09, 43.63], [-0.78, 9.7, 42.34], [-3.22, 7.18, 42.34], [-1.76, 5.54, 42.34], [-5.1, 5.91, 42.34], [-4.81, 8.09, 41.04], [-1.54, 7.98, 41.04], [0.05, 6.29, 40.14], [-3.23, 6.4, 40.13], [-3.98, 4.68, 38.84], [-1.54, 7.19, 38.84], [-3.01, 8.83, 38.84], [0.33, 8.46, 38.84], [-3.23, 6.4, 37.54], [0.05, 6.29, 37.54], [-1.54, 7.98, 36.64], [-4.81, 8.09, 36.64], [-0.78, 9.68, 35.34], [-3.22, 7.19, 35.34], [-1.76, 5.55, 35.35], [-5.09, 5.91, 35.34], [-4.8, 8.08, 34.03], [-1.58, 8.0, 34.02], [0.02, 6.32, 33.17], [-3.2, 6.37, 33.14], [-4.03, 4.74, 31.82], [-1.56, 7.14, 31.82], [-3.0, 8.81, 31.7], [0.26, 8.52, 31.82], [-3.18, 6.35, 30.51], [0.09, 6.34, 30.55], [-7.41, 5.98, 50.64], [2.25, 5.98, 50.67], [-6.6, 7.62, 49.35], [3.88, 5.24, 49.36], [-3.03, 9.58, 49.42], [2.05, 3.85, 49.36], [2.3, 6.05, 48.02], [-7.42, 6.0, 48.02], [-5.81, 4.3, 47.15], [-4.46, 10.39, 47.15], [-5.24, 8.69, 45.84], [-2.8, 11.19, 45.84], [-0.5, 0.83, 45.83], [-5.52, 6.46, 45.84], [-4.48, 10.4, 44.54], [-5.8, 4.29, 44.54], [-7.4, 5.98, 43.63], [2.29, 6.09, 43.63], [-6.64, 7.69, 42.34], [3.88, 5.18, 42.34], [-3.01, 9.54, 42.34], [2.01, 3.91, 42.34], [2.29, 6.09, 41.04], [-7.39, 5.97, 41.04], [-5.8, 4.29, 40.14], [-4.48, 10.4, 40.13], [-5.23, 8.68, 38.84], [-2.8, 11.2, 38.84], [-0.5, 0.83, 38.84], [-5.52, 6.46, 38.84], [-4.48, 10.4, 37.54], [-5.8, 4.29, 37.54], [-7.4, 5.98, 36.64], [2.29, 6.09, 36.64], [-6.62, 7.68, 35.34], [3.89, 5.19, 35.35], [-3.01, 9.55, 35.36], [2.01, 3.91, 35.35], [2.29, 6.06, 34.03], [-7.4, 5.99, 34.04], [-5.82, 4.31, 33.15], [-4.44, 10.37, 33.19], [-5.27, 8.77, 31.83], [-2.79, 11.18, 31.85], [-0.49, 0.82, 31.85], [-5.52, 6.54, 31.86], [-4.53, 10.54, 30.64], [-5.8, 4.46, 30.52], [-0.31, 3.97, 50.64], [-3.61, 3.98, 50.67], [0.51, 5.62, 49.35], [-1.97, 3.24, 49.36], [-0.53, 1.58, 49.42], [0.79, 7.85, 49.36], [-3.55, 4.05, 48.02], [-0.31, 4.0, 48.02], [1.3, 2.3, 47.15], [-1.95, 2.39, 47.15], [1.87, 6.69, 45.84], [-0.29, 3.19, 45.84], [-1.75, 4.83, 45.83], [1.58, 4.46, 45.84], [-1.97, 2.4, 44.54], [1.3, 2.29, 44.54], [-0.29, 3.98, 43.63], [-3.56, 4.09, 43.63], [0.47, 5.69, 42.34], [-1.97, 3.18, 42.34], [-0.51, 1.54, 42.34], [0.76, 7.91, 42.34], [-3.56, 4.09, 41.04], [-0.29, 3.97, 41.04], [1.3, 2.29, 40.14], [-1.97, 2.4, 40.13], [1.87, 6.68, 38.84], [-0.29, 3.19, 38.84], [-1.75, 4.83, 38.84], [1.58, 4.46, 38.84], [-1.97, 2.4, 37.54], [1.3, 2.29, 37.54], [-0.29, 3.98, 36.64], [-3.56, 4.09, 36.64], [0.47, 5.67, 35.34], [-1.97, 3.19, 35.34], [-0.51, 1.55, 35.34], [0.75, 7.91, 35.34], [-3.57, 4.08, 34.03], [-0.31, 3.98, 34.03], [1.3, 2.32, 33.17], [-1.98, 2.38, 33.17], [1.83, 6.73, 31.87], [-0.31, 3.12, 31.83], [-1.74, 4.78, 31.77], [1.52, 4.5, 31.84], [-2.01, 2.36, 30.59], [1.34, 2.31, 30.58]], "largest_force_eV_per_A": 0.043}, "notes_on_the_results": {"warnings": ["In the slab of YF₃, the elements' potentials have shifted from the bulk's by amounts that differ by 0.35 eV, and their mean places its edges.", "The comparison with measurements had no search of the whole zone, and took every spin–orbit shift from r²SCAN, so it doesn't test how the edges of GeTe are found here."]}, "run_times": ["structure search with the learned potential PET-MAD and D3 (210 atoms): 438 s on 16 vCPUs (AMD EPYC).", "r²SCAN+rVV10 potentials and edges of a bulk crystal in our DFT code, 2 runs (2 to 16 atoms): 5 to 11 s each on 16 vCPUs (AMD EPYC).", "HSE06 band edges of a bulk crystal in our DFT code, 2 runs (2 to 16 atoms): 9 to 11 s each on 16 vCPUs (AMD EPYC, Intel Xeon).", "r²SCAN+rVV10 relaxation of a slab in our DFT code, 3 runs (66 to 210 atoms): 72 to 970 s each on 16 vCPUs (AMD EPYC, Intel Xeon).", "r²SCAN+rVV10 single point of a slab in our DFT code, 3 runs (66 to 210 atoms): 47 to 392 s each on 16 vCPUs (AMD EPYC, Intel Xeon).", "HSE06 band edges of GeTe, at listed points and over the zone, in our DFT code (2 atoms): 11 s on 16 vCPUs (AMD EPYC).", "HSE06 band edges of GeTe over the zone, without and with spin–orbit coupling, each started from r²SCAN, in our DFT code (2 atoms): 110 s on 16 vCPUs (Intel Xeon).", "HSE06 band edges of YF₃, at listed points and over the zone, in our DFT code (16 atoms): 12 s on 16 vCPUs (AMD EPYC)."]}